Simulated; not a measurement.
{"property": "local vibrational modes of a defect", "host": "4H-SiC", "formula": "SiC", "defect": "F on a site of C paired with an interstitial O", "symbol": "F_C–O_i", "charge": "+1", "space_group_of_the_host": "P6_3mc", "series": ["Local modes of an interstitial O paired with another defect, in 4H-SiC", "Local modes of F_C–O_i in 4H-SiC, by charge", "Local modes of F_C–O_i(+1) across hosts"], "method": "Every value is calculated by DFT, and not measured, in the plane-wave PAW program VASP 6.6.1, and is in the meta-GGA r²SCAN unless it's under another method's name. The cell has 96 sites, on the lattice of r²SCAN in our DFT code, with one mean-value k-point, a cutoff of 500 eV and the PAW files C_GW_new, F_GW_new, O_GW_new and Si. Its charge has a uniform background, and its forces no correction for that. Each run began with a rough one in PBEsol, from neutral atoms, whose mismatch in charge can set off a BRMIX warning there. The form and spin that it starts from were the lowest at this charge in HSE06, in a search of many sites, shapes and spins in our DFT code, on an earlier build, in which this charge is stable for some Fermi levels. That leaves out states whose carrier spreads into the host's bands. Such a search misses a lower form in about 4% of cases. r²SCAN relaxed that start, and moved each light atom (O#1 and F#2) by ±0.02 Å along three axes. The other force constants began as the perfect supercell's in r²SCAN, with guessed springs for new bonds. Those that a local mode needs were then calculated, by further moves along it, until at least 95% of it lay along calculated moves. That analysis is by our own code. To compare methods, the screened hybrid HSE06 and the GGAs PBEsol and RPBE were each set to relax the defect in that cell, and to move it there along the highest of those modes, up to three (only the highest of a degenerate set), allowing for a small change in their shape. All keep that one lattice. Each method's own would change its values. There is no dispersion term, spin–orbit coupling, temperature or zero-point expansion of the lattice.", "lab_check": "For modes of heavier atoms, r²SCAN passed a check against 45 measured lines in semiconductors, with none in an oxide. It found no mode for one. Its harmonic values of the rest were 2.0% off on average and 9% at worst, and its changes between defects in one host were 8% off, with the right sign in 269 of the 270 that were over 3%. HSE06 was about 2% off, and PBEsol and RPBE 3 to 4% too low. Over both H and heavier atoms, 45 isotope shifts were 4.6% off. Most of the measured lines were read in abstracts, reviews and tables, and no mode in a gap of the host's bands was among them.", "known_error": "In 95 defects in oxides, nitrides and other crystals with wide gaps, a cell of about twice this size changed local modes by 0.5% on average and 2.6% at most, but for one that relaxed otherwise. A 2×2×2 k-mesh changed those of about 120 defects by 0.2% on average and 3% at most. Harder PAW files at 950 eV changed 115 defects' modes by 0.5% on average and 7% at most. Moving every atom changed three defects' by at most 0.2%. A mode near a band's edge can count as local in one cell and not in another, and one can be missed if it's weakly localised, above all in a gap, or if it lies mostly on a displaced neighbour. Under 1,000 cm⁻¹ HSE06's values, which come from its forces, are now and then rough. ", "definitions": "A local mode here lies outside the perfect crystal's phonon bands (over 1% above their top, or in a gap and 2.5% clear of them), and has at least 30% of its kinetic energy on the light atoms and their neighbours. The defect's other atoms may have modes of their own, which are given apart, and only where they were calculated and lie over 2% above the bands. The point group is that of the atoms within about 3 Å of the defect, to 0.05 Å. Modes that it makes degenerate are given as one, at their mean, since the cell's shape and its k-points can split them, and can lower the point group too. Wavenumbers are harmonic unless they're called anharmonic, and are for each element's commonest isotope. Whether a mode shows in infrared absorption or Raman scattering isn't calculated. A light atom's force constants and own wavenumbers are with every other atom held, along its three principal axes, and aren't lines of a spectrum. Its quartiles are those of the wavenumbers among which its kinetic energy along that axis is shared once all atoms move. Inside the host's bands these are rough, since they rest mostly on the perfect crystal's force constants, and are no sharp lines. A small v is a vacancy.", "structure_in_r²SCAN": {"shape": "One O lies 0.88 Å from a 4-fold site of C, with 2 Si at 1.63 to 1.64 Å and 1 F at 2.07 Å. One F lies between the sites, with 2 Si at 1.74 to 1.76 Å and 1 O at 2.07 Å. Those two atoms are 2.07 Å apart.", "point_group": "Cs", "atoms_Å": {"O#1": "0.000 0.000 0.000", "F#2": "1.472 -0.817 -1.205", "Si#3": "-1.083 -1.201 0.241", "Si#4": "0.502 1.541 0.236", "Si#5": "2.430 -1.390 0.124", "Si#6": "0.707 -0.397 -2.732"}, "largest_force_left_eV/Å": 0.006}, "electrons_in_r²SCAN": {"net_spin_μB": 0, "least_gap_within_one_spin_at_the_k_point_eV": 2.78, "energies_of_other_net_spins_above_it_unrelaxed_eV": {"2 μB": 2.77}}, "top_of_the_host's_phonon_bands_in_r²SCAN": "956 cm⁻¹, from the force constants of a perfect cell of 160 sites. Those lack the long-range field of the longest longitudinal optical waves, which may lie higher, or in a gap. Without that field a gap among the optical bands can also close, and a mode in it then isn't listed.", "local_modes": [{"r²SCAN_wavenumber_cm⁻¹": 1039, "degeneracy": 1, "lies": "9% above the host's phonon bands", "motion": "O#1 moves to and fro between Si#3 and Si#4, lengthening one distance as it shortens the other: an asymmetric stretch.", "shares_of_its_kinetic_energy": {"O#1": 0.72, "Si#3": 0.09, "Si#4": 0.08}, "moves_for_a_longest_of_1": {"O#1": "0.51 0.86 -0.01", "Si#3": "-0.16 -0.21 0.03", "Si#4": "-0.10 -0.23 -0.03"}, "changes_of_bonds_with_those_moves": {"O#1–Si#3": 1.24, "O#1–Si#4": -1.22}, "direction_of_O#1's_move": "90° from the c axis", "isotopes_in_r²SCAN": [{"change": "¹⁸O in place of ¹⁶O at O#1", "wavenumber_cm⁻¹": 998, "shift_cm⁻¹": -41.2}], "by_method_cm⁻¹": {"r²SCAN": 1039, "HSE06": 1044, "PBEsol": 1015, "RPBE": 1019}, "methods'_range_as_%_of_their_mean": 2.8}], "light_atoms_in_r²SCAN": [{"atom": "O#1", "neighbours_Å": {"Si#3": 1.635, "Si#4": 1.638}, "angle_between_them_°": 151, "principal_axes": [{"axis": "-0.51 -0.86 0.01", "force_constant_eV/Å²": 50.0, "own_wavenumber_cm⁻¹": 922, "quartiles_cm⁻¹": [890, 1040, 1040]}, {"axis": "-0.70 0.42 0.58", "force_constant_eV/Å²": 19.1, "own_wavenumber_cm⁻¹": 570, "quartiles_cm⁻¹": [210, 600, 750]}, {"axis": "0.51 -0.29 0.81", "force_constant_eV/Å²": 6.04, "own_wavenumber_cm⁻¹": 321, "quartiles_cm⁻¹": [190, 260, 350]}]}, {"atom": "F#2", "neighbours_Å": {"Si#5": 1.735, "Si#6": 1.759, "O#1": 2.071}, "principal_axes": [{"axis": "-0.52 0.29 -0.80", "force_constant_eV/Å²": 19.2, "own_wavenumber_cm⁻¹": 525, "quartiles_cm⁻¹": [420, 540, 550]}, {"axis": "-0.70 0.39 0.60", "force_constant_eV/Å²": 15.6, "own_wavenumber_cm⁻¹": 473, "quartiles_cm⁻¹": [190, 380, 600]}, {"axis": "-0.49 -0.87 0.00", "force_constant_eV/Å²": 5.27, "own_wavenumber_cm⁻¹": 275, "quartiles_cm⁻¹": [190, 220, 290]}]}], "bonds_by_method_Å": {"mean from O#1 to Si#3 and Si#4": {"r²SCAN": 1.636, "HSE06": 1.635, "PBEsol": 1.646, "RPBE": 1.647}, "mean from F#2 to Si#5 and Si#6": {"r²SCAN": 1.747, "HSE06": 1.748, "PBEsol": 1.759, "RPBE": 1.766}}, "host_crystal": {"primitive_cell_Å": ["3.0779 0.0000 0.0000", "-1.5390 2.6655 0.0000", "0.0000 0.0000 10.0772"], "supercell_matrices": {"96 sites": [[4, 2, 0], [-2, 2, 0], [1, 2, 1]]}}, "run_times": ["r²SCAN relaxation, force constants and local modes, in VASP, in the small cell (97 atoms): 1,768 s on 16 vCPUs (AMD EPYC).", "HSE06 relaxation and displacements, in VASP, in the small cell (97 atoms): 688 s on 32 vCPUs (AMD EPYC).", "PBEsol relaxation and displacements, in VASP, in the small cell (97 atoms): 198 s on 16 vCPUs (AMD EPYC).", "RPBE relaxation and displacements, in VASP, in the small cell (97 atoms): 213 s on 16 vCPUs (AMD EPYC).", "r²SCAN single point at another spin, in VASP, in the small cell (97 atoms): 134 s on 16 vCPUs (Intel Xeon)."]}